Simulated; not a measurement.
{"material": "Im-3m Fe(110) on P31c Si₃N₄(10-10)", "family": "metals on semiconductors and insulators", "design": {"substrate": "Si3N4 P31c", "film": "Fe", "fit": 1}, "method": "One abrupt interface between two stoichiometric slabs in vacuum, at 0 K, with the film strained to the substrate. Indices are on the axes of each space group's standard setting. Each crystal was relaxed beforehand in r²SCAN+rVV10 in VASP. The learned potential PET-MAD ranked its faces and endings, and with D3 chose the arrangement, and but for magnetic metals and some other magnets set the film's thinning and inner displacements and each slab's far face, which DFT holds as they are. r²SCAN+rVV10 in our DFT code (PAW, 480 eV, dipole correction) relaxed up to 6 Å on each side of the interface, and the same atoms of each slab alone, for up to three pairs of endings. The values are those of the pair with the highest work of separation less the cost of its two cuts, which is the potential's less what the bare slabs gain in DFT. Band edges are those of the unstrained bulk crystals in HSE06, plus any spin–orbit shift from r²SCAN in VASP, lined up by the atoms' potentials in each slab's middle, and followed to the interface along any field there.", "check_against_measurements": {"summary": "The barriers were compared with published measurements on 249 pairs, whatever face was measured and with a pair's two barriers related by its measured gap, and were 0.45 eV off for electrons and 0.53 for holes (root mean square), with the largest misses on wide gaps. Their differences between two substrates under one metal beat predicting none, though for electrons only narrowly without the gaps of over 5 eV, but those between two metals on one substrate didn't: they were 0.44 eV off against 0.38, though 70% of those measured at 0.2 eV or more had the right sign. The works were compared with those of 62 pairs, mostly from liquid drops on ceramics or glass and then raised by 28% (the median by which the solid metals' calculated surface energies exceed their liquids' measured surface tensions), and were 0.76 J/m² too high on average, most of all on nitrides, SiC and diamond, and their differences were worse than predicting none (1.04 against 0.54 J/m²). The dipole is unchecked. Where two metals' barriers were calculated to differ by 0.65 eV or more, the measured difference was typically a third of that, so a ranking of metals is the calculation's, and may not hold in real contacts. The 25 electron barriers that were calculated at 0.6 eV or less, with 1.5 eV or more for holes, were 0.5 eV too low on average. About a fifth of the library was added after this comparison: most of its magnets, ordered alloys and semimetals, every crystal of over 24 atoms, and those with Pr, Nd or a noble gas. Eleven electron barriers with those metals, seven of them Cr's, were then 0.77 eV off, or 0.43 without Cr on BN, which was 2.2 eV too low. Three more were stopped unfinished.", "properties": {"electron barrier": {"bar": "missed, with an error in a change of substrate of 0.63 eV, against a bar of 0.40 and 1.31 for predicting no change", "least_change_taken_as_resolved": "0.65 eV"}, "hole barrier": {"bar": "missed, with an error in a change of substrate of 0.80 eV, against a bar of 0.40 and 1.71 for predicting no change", "least_change_taken_as_resolved": "0.8 eV"}}, "failed": {"a barrier's change between two metals on one substrate": "an error of 0.44 eV, against a bar of 0.40 and 0.38 for predicting no change", "work of separation": "an error in a change of 1.04 J/m², against a bar of 0.45 and 0.54 for predicting no change"}}, "known_limit": "Against measurements of liquid metals on crystals with a gap, this method's works of separation did worse than predicting no change. They are those of ideal, clean faces, and can be many times the measured ones, above all on diamond, SiC and nitrides.", "warnings": ["Only those faces of Si₃N₄ that have small cells were tried, so it may have one of lower energy.", "Nothing tests how far the two crystals would react in time, or whether this interface could be grown. Other faces, endings or oxygen contents can give very different values."], "caution": "Some of these results are doubtful; see the notes after them.", "substrate": {"formula": "Si3N4", "space_group": "P31c", "lattice_lengths_A": [7.744, 7.744, 5.614], "face": "(10-10)", "cells_in_the_ending": 1, "outer_planes_before_relaxing": "N₂, Si₂N at 0.5 Å, Si at 1.1 Å, Si at 1.7 Å (the cut goes through a plane of N₄, and leaves it partly filled, with N₂)", "on_the_relaxed_bare_face": "each element's outermost atom lies at a depth of 0.0 Å for N and 0.7 Å for Si", "hse06_gap_eV": 6.14, "r2scan_rvv10_gap_without_spin_orbit_coupling_eV": 5.31, "spin_orbit_coupling_included": false, "bare_ionisation_energy_eV": 8.44, "bare_electron_affinity_eV": 2.29}, "film": {"formula": "Fe", "space_group": "Im-3m", "lattice_lengths_A": [2.855, 2.855, 2.855], "face": "(110)", "cells_in_the_ending": 1, "outer_planes_before_relaxing": "Fe, Fe at 2.0 Å", "note": "The lattice lengths are the unstrained crystal's, and the bare levels the strained film's.", "bare_work_function_eV": 5.13}, "fit": "8 cells of Fe(110) on 1 of Si₃N₄(10-10), with [001] along [0001], in 43.5 Å² and 132 atoms; the film is strained by −1.7% and −4.1% in the plane and +3.2% along its normal", "values": {"electron_barrier_eV": 3.75, "hole_barrier_eV": 2.4, "work_of_separation_J_per_m2": 2.98, "shortest_distance_across_A": 1.96, "interface_dipole_eV": -0.91}, "standard_errors": {}, "definitions": {"electron_barrier_eV": "The substrate's conduction edge less the Fermi level.", "hole_barrier_eV": "The Fermi level less the substrate's valence edge.", "work_of_separation_J_per_m2": "The energy to part the interface into two relaxed slabs, with the film still strained.", "shortest_distance_across_A": "The shortest distance between an atom of the substrate and one of the film.", "interface_dipole_eV": "How far joining raises the film's levels against the substrate's, from where a common vacuum level puts them."}, "search": ["the learned potential PET-MAD, with D3's dispersion, relaxed 32 placings of 2 pairs of endings, and has a work of separation of 3.90 J/m² for this one", "Si₃N₄ ends, before relaxing and in one cell of its face, in N₂, Si₂N at 0.5 Å, Si at 1.1 Å, Si at 1.7 Å (the cut goes through a plane of N₄, and leaves it partly filled, with N₂)", "the potential has no spin, and was given Cr in place of Fe", "in the search, ferromagnetic Fe kept its bulk's structure throughout"], "other_endings": ["in the same DFT with Si₃N₄ ending in Si, SiN at 0.7 Å, N₄ at 1.2 Å, Si at 1.7 Å (the cut goes through a plane of Si₂, and leaves it partly filled, with Si), which ranks 0.14 J/m² behind: electron barrier 4.22 eV, hole barrier 1.93 eV, dipole +0.39 eV and work of separation 2.61 J/m², with a bare ionisation energy of 6.66 eV for Si₃N₄ and Fe–N nearest across (its joined cell's furthest atom, of Si, moved 0.72 Å; less sure, for states deep in a bare slab's gap)"], "bonding": "shortest distance across 1.96 Å (Fe–N, the film's atom first); contacts within 1.17 times their covalent radii and 0.7 Å of both atoms' shortest: Fe–N 20.7 per nm² at 1.96–2.35 Å, Fe–Si 13.8 per nm² at 2.30–2.84 Å", "structure": {"cell_A": [[5.614, 0.0, 0.0], [0.0, 7.744, 0.0], [0.0, 0.0, 46.08]], "symbols": "N N N Si Si Si Si N N N N N Si Si Si Si N N N N N Si Si Si Si N N N N N N Si Si Si Si N N N N N Si Si Si Si N N N N N Si Si Si Si N N N N N N Si Si Si Si N N N N N Si Si Si Si N N N N N Si Si Si Si N N N Fe Fe Fe Fe Fe Fe Fe Fe Fe Fe Fe Fe Fe Fe Fe Fe Fe Fe Fe Fe Fe Fe Fe Fe Fe Fe Fe Fe Fe Fe Fe Fe Fe Fe Fe Fe Fe Fe Fe Fe Fe Fe Fe Fe Fe Fe Fe Fe", "substrate_atoms": 84, "positions_from_the_learned_potential_A": [[2.78, 3.97, 7.62], [0.84, 6.24, 7.04], [1.52, 1.29, 7.22], [0.68, 0.01, 7.73], [1.84, 5.33, 7.92], [1.75, 2.57, 8.23], [4.16, 3.57, 8.89], [0.14, 2.8, 9.13], [3.02, 2.41, 9.43], [5.45, 0.0, 9.27], [1.54, 5.55, 9.59], [4.27, 5.07, 9.79], [5.6, 6.18, 10.05], [5.58, 1.43, 10.32], [2.8, 5.23, 10.71], [2.79, 2.24, 11.08], [1.44, 1.18, 11.29], [4.35, 1.65, 11.58], [2.49, 3.85, 11.68], [0.18, 6.54, 11.74], [2.99, 6.52, 11.83], [1.59, 7.45, 12.19], [4.45, 6.43, 12.78], [4.45, 1.63, 13.32], [2.81, 4.09, 13.35], [4.34, 4.9, 13.59], [3.02, 2.45, 13.88], [1.64, 7.74, 13.9], [4.45, 7.74, 13.9], [0.22, 2.45, 13.92], [1.53, 4.9, 14.2], [5.61, 4.09, 14.45], [1.64, 1.63, 14.48], [1.64, 6.43, 15.02], [4.45, 7.43, 15.6], [0.22, 6.5, 16.01], [3.02, 6.54, 16.03], [5.3, 3.87, 16.13], [1.53, 1.69, 16.21], [4.34, 1.16, 16.51], [5.61, 2.3, 16.79], [5.61, 5.22, 17.17], [2.81, 1.35, 17.34], [2.81, 6.17, 17.72], [1.53, 5.03, 17.99], [4.34, 5.56, 18.29], [2.49, 7.74, 18.37], [0.22, 2.66, 18.47], [3.02, 2.63, 18.49], [1.64, 3.56, 18.91], [4.45, 2.56, 19.48], [4.45, 5.5, 20.03], [2.81, 0.22, 20.06], [4.34, 1.03, 20.3], [3.02, 6.32, 20.58], [1.64, 3.87, 20.61], [4.45, 3.87, 20.61], [0.22, 6.32, 20.63], [1.53, 1.03, 20.91], [5.61, 0.22, 21.16], [1.64, 5.5, 21.18], [1.65, 2.56, 21.7], [4.45, 3.55, 22.3], [0.24, 2.63, 22.71], [3.03, 2.65, 22.72], [5.29, 0.0, 22.85], [1.52, 5.57, 22.91], [4.33, 5.01, 23.26], [0.0, 6.17, 23.5], [0.05, 1.35, 23.85], [2.78, 5.25, 24.04], [2.78, 2.28, 24.39], [1.53, 1.13, 24.77], [4.38, 1.83, 24.92], [2.35, 3.86, 25.01], [0.24, 6.5, 25.19], [3.0, 6.51, 25.2], [1.62, 7.41, 25.84], [4.44, 6.43, 26.14], [4.51, 1.75, 26.6], [2.07, 3.96, 26.68], [4.44, 5.18, 27.33], [2.99, 2.4, 27.24], [4.43, 0.13, 27.14], [0.21, 2.84, 39.04], [4.42, 2.84, 36.96], [0.21, 2.84, 34.88], [4.42, 2.84, 32.79], [0.21, 2.84, 30.71], [4.42, 2.84, 28.63], [0.21, 6.71, 39.04], [4.42, 6.71, 36.96], [0.21, 6.71, 34.88], [4.42, 6.71, 32.79], [0.21, 6.71, 30.71], [4.42, 6.71, 28.63], [1.62, 4.77, 39.04], [0.21, 4.77, 36.96], [1.62, 4.77, 34.88], [0.21, 4.77, 32.79], [1.62, 4.77, 30.71], [0.21, 4.77, 28.63], [3.02, 2.84, 39.04], [1.62, 2.84, 36.96], [3.02, 2.84, 34.88], [1.62, 2.84, 32.79], [3.02, 2.84, 30.71], [1.62, 2.84, 28.63], [1.62, 0.9, 39.04], [0.21, 0.9, 36.96], [1.62, 0.9, 34.88], [0.21, 0.9, 32.79], [1.62, 0.9, 30.71], [0.21, 0.9, 28.63], [3.02, 6.71, 39.04], [1.62, 6.71, 36.96], [3.02, 6.71, 34.88], [1.62, 6.71, 32.79], [3.02, 6.71, 30.71], [1.62, 6.71, 28.63], [4.42, 4.77, 39.04], [3.02, 4.77, 36.96], [4.42, 4.77, 34.88], [3.02, 4.77, 32.79], [4.42, 4.77, 30.71], [3.02, 4.77, 28.63], [4.42, 0.9, 39.04], [3.02, 0.9, 36.96], [4.42, 0.9, 34.88], [3.02, 0.9, 32.79], [4.42, 0.9, 30.71], [3.02, 0.9, 28.63]], "relaxed_positions_A": [[2.78, 3.97, 7.62], [0.84, 6.24, 7.04], [1.52, 1.29, 7.22], [0.68, 0.01, 7.73], [1.84, 5.33, 7.92], [1.75, 2.57, 8.23], [4.16, 3.57, 8.89], [0.14, 2.8, 9.13], [3.02, 2.41, 9.43], [5.45, 0.0, 9.27], [1.54, 5.55, 9.59], [4.27, 5.07, 9.79], [5.6, 6.18, 10.05], [5.58, 1.43, 10.32], [2.8, 5.23, 10.71], [2.79, 2.24, 11.08], [1.44, 1.18, 11.29], [4.35, 1.65, 11.58], [2.49, 3.85, 11.68], [0.18, 6.54, 11.74], [2.99, 6.52, 11.83], [1.59, 7.45, 12.19], [4.45, 6.43, 12.78], [4.45, 1.63, 13.32], [2.81, 4.09, 13.35], [4.34, 4.9, 13.59], [3.02, 2.45, 13.88], [1.64, 7.74, 13.9], [4.45, 7.74, 13.9], [0.22, 2.45, 13.92], [1.53, 4.9, 14.2], [5.61, 4.09, 14.45], [1.64, 1.63, 14.48], [1.64, 6.43, 15.02], [4.45, 7.43, 15.6], [0.22, 6.5, 16.01], [3.02, 6.54, 16.03], [5.3, 3.87, 16.13], [1.53, 1.69, 16.21], [4.34, 1.16, 16.51], [5.61, 2.3, 16.79], [5.61, 5.22, 17.17], [2.81, 1.35, 17.34], [2.81, 6.17, 17.72], [1.53, 5.03, 17.99], [4.34, 5.56, 18.29], [2.49, 7.74, 18.37], [0.22, 2.66, 18.47], [3.02, 2.63, 18.49], [1.64, 3.56, 18.91], [4.45, 2.56, 19.48], [4.45, 5.5, 20.03], [2.81, 0.22, 20.06], [4.34, 1.03, 20.3], [3.02, 6.32, 20.58], [1.64, 3.87, 20.61], [4.45, 3.87, 20.61], [0.22, 6.32, 20.63], [1.53, 1.03, 20.91], [5.61, 0.22, 21.16], [1.64, 5.5, 21.18], [1.64, 2.56, 21.72], [4.45, 3.56, 22.31], [0.23, 2.63, 22.71], [3.02, 2.66, 22.74], [5.32, 0.0, 22.85], [1.51, 5.55, 22.91], [4.33, 5.04, 23.23], [-0.0, 6.18, 23.51], [0.05, 1.36, 23.87], [2.79, 5.25, 24.03], [2.79, 2.3, 24.43], [1.53, 1.15, 24.77], [4.38, 1.78, 24.95], [2.46, 3.89, 25.07], [0.19, 6.49, 25.21], [2.99, 6.53, 25.18], [1.6, 7.41, 25.81], [4.39, 6.43, 26.17], [4.53, 1.67, 26.65], [2.75, 4.05, 26.74], [4.2, 5.02, 27.2], [3.09, 2.42, 27.24], [4.38, 0.06, 27.21], [0.17, 2.86, 39.03], [4.38, 2.86, 36.95], [0.17, 2.86, 34.87], [4.38, 2.86, 32.8], [0.18, 2.85, 30.73], [4.43, 2.89, 28.74], [0.17, 6.73, 39.03], [4.38, 6.73, 36.95], [0.17, 6.73, 34.87], [4.38, 6.73, 32.81], [0.19, 6.74, 30.77], [4.4, 6.7, 28.83], [1.57, 4.8, 39.03], [0.17, 4.8, 36.95], [1.57, 4.8, 34.87], [0.17, 4.79, 32.82], [1.53, 4.79, 30.77], [0.18, 4.78, 28.55], [2.97, 2.86, 39.03], [1.57, 2.86, 36.95], [2.97, 2.86, 34.87], [1.56, 2.86, 32.8], [2.97, 2.87, 30.76], [1.6, 2.88, 28.63], [1.57, 0.92, 39.03], [0.17, 0.92, 36.95], [1.57, 0.92, 34.87], [0.17, 0.92, 32.8], [1.57, 0.93, 30.7], [0.19, 0.91, 28.57], [2.97, 6.73, 39.03], [1.57, 6.73, 36.95], [2.97, 6.73, 34.87], [1.56, 6.73, 32.81], [2.95, 6.74, 30.79], [1.55, 6.74, 28.57], [4.38, 4.8, 39.03], [2.97, 4.8, 36.95], [4.38, 4.8, 34.87], [2.97, 4.79, 32.82], [4.4, 4.8, 30.79], [2.92, 4.9, 28.88], [4.38, 0.92, 39.03], [2.97, 0.92, 36.95], [4.38, 0.92, 34.87], [2.97, 0.92, 32.8], [4.38, 0.92, 30.74], [2.94, 0.87, 28.62]], "largest_force_eV_per_A": 0.068}, "notes_on_the_results": {"warnings": ["Si₃N₄'s bare levels, and so the dipole, are those of its partly filled plane, and may be far from a real surface's. So may the line-up, where the crystals hardly bond.", "Alone, the slab of Si₃N₄ has rearranged, moving an atom of N by 1.2 Å. Its bare levels are that slab's, and the work is measured against it."]}, "run_times": ["structure search with the learned potential PET-MAD and D3 (132 atoms): 369 s on 16 vCPUs (Intel Xeon).", "r²SCAN+rVV10 potentials and edges of a bulk crystal in our DFT code (28 atoms): 8 s on 16 vCPUs (AMD EPYC).", "HSE06 band edges of a bulk crystal in our DFT code (28 atoms): 12 s on 16 vCPUs (AMD EPYC).", "r²SCAN+rVV10 relaxation of a slab in our DFT code, 6 runs (48 to 132 atoms): 53 to 2,374 s each on 16 vCPUs (AMD EPYC, Intel Xeon).", "r²SCAN+rVV10 single point of a slab in our DFT code, 5 runs (48 to 132 atoms): 39 to 467 s each on 16 vCPUs (AMD EPYC)."]}